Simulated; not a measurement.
{"formula": "AuIn5Te8", "space_group": "C2", "property": "phonon spectrum", "method": {"name": "harmonic phonons by finite displacements in r²SCAN+rVV10", "program": "The DFT code for the forces and phonopy 4.13 for the interpolation, with our own scripts for the force constants and sums", "known_error": "In our tests of r²SCAN on insulators without moments, the highest optical frequency at Γ, without any longitudinal shift, was typically 1.3% from the measured one (91 crystals) and the entropy at 298 K 1.2% (62), with nine in ten within about 6 and 4%, but one soft polar mode was 30% too low."}, "notes": ["The force constants are from frozen waves at 6 distinct wavevectors, on a superlattice that is at least 15 Å across.", "The LO–TO splitting is from Born charges and ε∞ found by perturbation theory with r²SCAN.", "The optical frequencies at Γ are without the shift of the longitudinal modes.", "The sums over the modes are given whether or not the crystal survives to each temperature, and leave out anharmonicity and thermal expansion.", "An instability between the calculated wavevectors could be missed, as could a weak one to a uniform strain.", "The Debye temperature is that of a Debye spectrum with the same mean frequency, and can lie far from the usual one, which rests on the sound waves.", "The dispersion's lines are in the reciprocal axes of the conventional cell, and run from Γ up to the wave that doubles the primitive cell. A point with * is interpolated, which is least sure for the lowest branches, and can make a real mode imaginary. At ζ = 0 the longitudinal modes have their shift for that direction.", "Wavevectors q are in the reciprocal axes of the conventional cell. After ≡ comes the shortest equivalent one.", "The values leave out spin–orbit coupling.", "The remaining notes are on the crystal's structure and ground state.", "The ground state's two gaps alone don't show whether spin–orbit coupling has inverted the bands.", "Without spin–orbit coupling, a narrow gap in r²SCAN+rVV10 of a compound of Sb, Te, Hg or Tl can be too wide as well as too narrow.", "With spin–orbit coupling a gap in r²SCAN+rVV10 is usually too narrow, unless the bands are inverted, so it needn't be nearer the real one than the gap without."], "values": {"has_imaginary_modes": false, "highest_frequency_cm-1": 188, "optical_frequencies_at_gamma_cm-1": [22, 25, 27, 34, 37, 40, 43, 46, 50, 52, 56, 57, 66, 75, 80, 100, 105, 109, 112, 120, 123, 127, 131, 131, 139, 140, 140, 145, 157, 159, 164, 166, 170, 174, 174, 178, 179, 179, 179], "highest_longitudinal_frequency_at_gamma_cm-1": 188, "frequencies_at_zone_boundary_cm-1": {"q = (0, 0, 1/2)": [19, 21, 29, 30, 31, 35, 38, 43, 44, 47, 47, 53, 53, 54, 60, 62, 72, 75, 99, 103, 112, 113, 118, 123, 124, 124, 127, 138, 139, 144, 149, 159, 163, 166, 166, 169, 172, 175, 175, 179, 181, 187], "q = (1/2, 1/2, 0)": [21, 22, 26, 26, 30, 33, 40, 42, 45, 48, 48, 54, 56, 59, 60, 62, 71, 74, 103, 104, 111, 113, 113, 120, 122, 125, 128, 139, 140, 141, 154, 157, 161, 164, 167, 170, 173, 175, 176, 180, 181, 188], "q = (1, 0, 0) ≡ (0, 1, 0)": [23, 24, 25, 32, 35, 36, 36, 37, 39, 40, 47, 49, 52, 52, 56, 62, 63, 79, 101, 106, 109, 110, 116, 122, 124, 133, 136, 139, 141, 145, 146, 156, 159, 162, 170, 170, 173, 173, 181, 181, 183, 185], "q = (1, 0, 1/2) ≡ (0, 1, 1/2)": [24, 29, 31, 35, 36, 36, 38, 41, 45, 45, 50, 51, 54, 55, 56, 64, 72, 73, 106, 107, 108, 114, 115, 116, 117, 125, 131, 141, 141, 145, 150, 158, 160, 166, 169, 170, 174, 174, 178, 179, 182, 186], "q = (1/2, 1/2, 1/2)": [26, 29, 30, 33, 38, 41, 42, 46, 49, 51, 51, 55, 56, 59, 61, 63, 68, 70, 103, 104, 109, 111, 115, 116, 119, 124, 125, 137, 138, 147, 153, 160, 162, 163, 166, 168, 170, 174, 178, 178, 185, 187]}, "dispersion_cm-1": {"(ζ, 0, 0)": {"ζ = 0": [0, 0, 0, 22, 25, 27, 34, 37, 40, 43, 46, 50, 52, 56, 57, 66, 75, 80, 100, 105, 109, 112, 120, 124, 127, 131, 131, 139, 140, 141, 148, 157, 160, 164, 169, 170, 174, 174, 178, 179, 179, 187], "ζ = 1/2*": [20, 28, 29, 30, 35, 37, 38, 41, 44, 46, 49, 51, 53, 57, 59, 61, 72, 74, 101, 104, 112, 113, 114, 119, 125, 125, 128, 138, 140, 142, 153, 157, 162, 164, 169, 170, 172, 175, 176, 181, 181, 187], "ζ = 1": [23, 24, 25, 32, 35, 36, 36, 37, 39, 40, 47, 49, 52, 52, 56, 62, 63, 79, 101, 106, 109, 110, 116, 122, 124, 133, 136, 139, 141, 145, 146, 156, 159, 162, 170, 170, 173, 173, 181, 181, 183, 185]}, "(0, ζ, 0)": {"ζ = 0": [0, 0, 0, 22, 25, 27, 34, 37, 40, 43, 46, 50, 52, 56, 57, 66, 76, 80, 100, 105, 110, 112, 121, 123, 127, 131, 131, 140, 140, 145, 146, 157, 159, 164, 166, 170, 174, 175, 179, 179, 179, 186], "ζ = 1/2*": [18, 21, 26, 29, 30, 33, 34, 39, 40, 41, 45, 49, 49, 51, 55, 59, 70, 83, 101, 105, 110, 112, 120, 123, 123, 131, 134, 140, 141, 145, 146, 157, 159, 164, 168, 170, 173, 174, 180, 181, 181, 186], "ζ = 1": [23, 24, 25, 32, 35, 36, 36, 37, 39, 40, 47, 49, 52, 52, 56, 62, 63, 79, 101, 106, 109, 110, 116, 122, 124, 133, 136, 139, 141, 145, 146, 156, 159, 162, 170, 170, 173, 173, 181, 181, 183, 185]}, "(0, 0, ζ)": {"ζ = 0": [0, 0, 0, 22, 25, 27, 34, 37, 40, 43, 46, 50, 52, 56, 57, 66, 75, 80, 100, 106, 109, 112, 120, 124, 127, 131, 131, 139, 140, 144, 145, 159, 160, 164, 169, 170, 174, 176, 178, 179, 179, 185], "ζ = 1/4*": [11, 17, 23, 26, 27, 32, 37, 39, 41, 47, 48, 50, 52, 54, 56, 66, 73, 77, 99, 104, 110, 113, 119, 124, 125, 128, 129, 138, 140, 144, 146, 159, 161, 165, 168, 169, 173, 176, 176, 179, 180, 186], "ζ = 1/2": [19, 21, 29, 30, 31, 35, 38, 43, 44, 47, 47, 53, 53, 54, 60, 62, 72, 75, 99, 103, 112, 113, 118, 123, 124, 124, 127, 138, 139, 144, 149, 159, 163, 166, 166, 169, 172, 175, 175, 179, 181, 187]}}, "density_of_states": {"bin_width_cm-1": 10, "percent_of_modes": [0, 1, 7, 8, 9, 10, 4, 3, 0, 0, 6, 7, 7, 4, 5, 4, 9, 9, 5]}, "mean_frequency_cm-1": 103, "mean_frequency_by_element_cm-1": {"Au": 53, "In": 113, "Te": 103}, "debye_temperature_of_the_mean_frequency_K": 198, "widest_gap_cm-1": 16, "branch_groups": [{"branches": 18, "range_cm-1": [0, 83], "kinetic_energy_percent": {"Te": 52, "In": 36, "Au": 12}}, {"branches": 24, "range_cm-1": [99, 188], "kinetic_energy_percent": {"Te": 61, "In": 36}}], "zero_point_energy_meV_per_atom": 19.2, "vibrational_free_energy_meV_per_atom": {"50 K": 17, "100 K": 8, "200 K": -24, "298 K": -67, "600 K": -245, "1000 K": -541}, "vibrational_entropy_J_per_K_mol_atoms": {"50 K": 10.6, "100 K": 22.4, "200 K": 37.8, "298 K": 47.3, "600 K": 64.5, "1000 K": 77.2}, "isochoric_heat_capacity_J_per_K_mol_atoms": {"50 K": 13.3, "100 K": 20.2, "200 K": 23.6, "298 K": 24.3, "600 K": 24.8, "1000 K": 24.9}, "isochoric_specific_heat_at_298_K_J_per_g_K": 0.19, "mean_on_site_force_constant_N_per_m": {"Au": 49, "In": 110, "Te": 98}, "rms_displacement_along_one_axis_at_298_K_Å": {"Au": 0.191, "In": 0.135, "Te": 0.132}, "rms_displacement_along_one_axis_at_0_K_Å": {"Au": 0.049, "In": 0.044, "Te": 0.043}, "rms_displacement_by_axis_at_298_K_Å": {"Au": {"a": 0.204, "b": 0.177, "c": 0.189}, "In": {"a": 0.136, "b": 0.134, "c": 0.135}, "Te": {"a": 0.132, "b": 0.133, "c": 0.13}}}, "structure": {"cell": {"a": 8.832, "b": 12.441, "c": 8.834, "beta": 90.15}, "sites": [["Au", "2a", 0, 0, 0], ["In", "2a", 0, 0.485, 0], ["In", "2b", 0, 0.0086, 0.5], ["In", "2b", 0, 0.4952, 0.5], ["In", "4c", 0.2367, 0.2466, 0.2431], ["Te", "4c", 0.0194, 0.6331, 0.2474], ["Te", "4c", 0.034, 0.1334, 0.7575], ["Te", "4c", 0.2396, 0.8619, 0.0261], ["Te", "4c", 0.2453, 0.8603, 0.4751]], "relaxed_in": "r²SCAN+rVV10", "starting_structure": "a guess, made by putting other elements into another crystal's structure, and relaxing or resizing it with learned potentials"}, "ground_state": {"method": "r²SCAN+rVV10", "program": "dft", "energy_above_hull_meV_per_atom": 0, "magnetic_order": "none"}, "notes_on_the_results": {"notes": ["The zone's boundary is listed only where a wave doubles the cell. The softest mode there has 41% of its kinetic energy on Te, 40% on Au and 19% on In, and moves the atoms mostly along a. Au moves furthest."]}, "run_times": {"this_property": ["r²SCAN+rVV10 single point, 196 runs: from 16 s (14 atoms, 128 k-points) to 3.7 min (28 atoms, 64 k-points) on 16 vCPUs, summing to 4.9 h.", "r²SCAN DFPT permittivity and Born charges with their ground state (14 atoms, 72 k-points, further k-points of its own for the field's response): 7.0 min on 16 vCPUs (Intel Xeon).", "phonopy, phonon spectrum and thermal properties from given force constants (14 atoms): 3 s on 4 vCPUs (AMD EPYC).", "phonopy, phonon density of states from given force constants (14 atoms): 2 s on 4 vCPUs (AMD EPYC).", "phonopy, phonon dispersion from given force constants (14 atoms): 1 s on 4 vCPUs (AMD EPYC).", "Together these used 80 vCPU-hours."]}}